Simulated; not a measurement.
{"material": "P-3m1 TiTe₂(0001) on P-4m2 Ga₂AsP(100) [zincblende (110)]", "family": "metals on semiconductors and insulators", "design": {"substrate": "Ga2AsP", "film": "TiTe2", "fit": 1}, "method": "One abrupt interface between two stoichiometric slabs in vacuum, at 0 K, with the film strained to the substrate. Indices are on the axes of each space group's standard setting. Each crystal was relaxed beforehand in r²SCAN+rVV10 in VASP. The learned potential PET-MAD ranked its faces and endings, and with D3 chose the arrangement, and but for magnetic metals and some other magnets set the film's thinning and inner displacements and each slab's far face, which DFT holds as they are. r²SCAN+rVV10 in our DFT code (PAW, 480 eV, dipole correction) relaxed up to 6 Å on each side of the interface, and the same atoms of each slab alone, for up to three pairs of endings. The values are those of the pair with the highest work of separation less the cost of its two cuts, which is the potential's less what the bare slabs gain in DFT. Band edges are those of the unstrained bulk crystals in HSE06, plus any spin–orbit shift from r²SCAN in VASP, lined up by the atoms' potentials in each slab's middle, and followed to the interface along any field there.", "check_against_measurements": {"summary": "The barriers were compared with published measurements on 249 pairs, whatever face was measured and with a pair's two barriers related by its measured gap, and were 0.45 eV off for electrons and 0.53 for holes (root mean square), with the largest misses on wide gaps. Their differences between two substrates under one metal beat predicting none, though for electrons only narrowly without the gaps of over 5 eV, but those between two metals on one substrate didn't: they were 0.44 eV off against 0.38, though 70% of those measured at 0.2 eV or more had the right sign. The works were compared with those of 62 pairs, mostly from liquid drops on ceramics or glass and then raised by 28% (the median by which the solid metals' calculated surface energies exceed their liquids' measured surface tensions), and were 0.76 J/m² too high on average, most of all on nitrides, SiC and diamond, and their differences were worse than predicting none (1.04 against 0.54 J/m²). The dipole is unchecked. Where two metals' barriers were calculated to differ by 0.65 eV or more, the measured difference was typically a third of that, so a ranking of metals is the calculation's, and may not hold in real contacts. The 25 electron barriers that were calculated at 0.6 eV or less, with 1.5 eV or more for holes, were 0.5 eV too low on average. About a fifth of the library was added after this comparison: most of its magnets, ordered alloys and semimetals, every crystal of over 24 atoms, and those with Pr, Nd or a noble gas. Eleven electron barriers with those metals, seven of them Cr's, were then 0.77 eV off, or 0.43 without Cr on BN, which was 2.2 eV too low. Three more were stopped unfinished.", "properties": {"electron barrier": {"bar": "missed, with an error in a change of substrate of 0.63 eV, against a bar of 0.40 and 1.31 for predicting no change", "least_change_taken_as_resolved": "0.65 eV"}, "hole barrier": {"bar": "missed, with an error in a change of substrate of 0.80 eV, against a bar of 0.40 and 1.71 for predicting no change", "least_change_taken_as_resolved": "0.8 eV"}}, "failed": {"a barrier's change between two metals on one substrate": "an error of 0.44 eV, against a bar of 0.40 and 0.38 for predicting no change", "work of separation": "an error in a change of 1.04 J/m², against a bar of 0.45 and 0.54 for predicting no change"}}, "warnings": ["Ga₂AsP is a small ordered cell, which stands for a crystal whose mixed atoms are usually disordered. Its gap and band edges may differ from a random one's by a few tenths of an eV.", "Nothing tests whether the two crystals would react, or whether this interface could be grown. Other faces, endings or oxygen contents can give very different values."], "caution": "Some of these results are doubtful; see the notes after them.", "substrate": {"formula": "Ga2AsP", "space_group": "P-4m2", "lattice_lengths_A": [3.912, 3.912, 5.561], "face": "(100)", "cells_in_the_ending": 1, "outer_planes_before_relaxing": "GaP, GaAs at 2.0 Å", "hse06_gap_eV": 1.76, "r2scan_rvv10_gap_without_spin_orbit_coupling_eV": 1.45, "spin_orbit_coupling_included": true, "bare_ionisation_energy_eV": 5.4, "bare_electron_affinity_eV": 3.64}, "film": {"formula": "TiTe2", "space_group": "P-3m1", "lattice_lengths_A": [3.782, 3.782, 6.66], "face": "(0001)", "cells_in_the_ending": 1, "outer_planes_before_relaxing": "Te, Ti at 1.7 Å", "note": "The lattice lengths are the unstrained crystal's, and the bare levels the strained film's.", "bare_work_function_eV": 5.1}, "fit": "10 cells of TiTe₂(0001) on 6 of Ga₂AsP(100), with [1-100] along [011], in 130.5 Å² and 204 atoms; the film is strained by +3.8% and +1.5% in the plane and −3.3% along its normal", "values": {"electron_barrier_eV": 1.43, "hole_barrier_eV": 0.33, "work_of_separation_J_per_m2": 0.25, "shortest_distance_across_A": 3.25, "interface_dipole_eV": 0.04}, "standard_errors": {"work_of_separation_J_per_m2": 0.01, "electron_barrier_eV": 0.06, "hole_barrier_eV": 0.06, "interface_dipole_eV": 0.07, "shortest_distance_across_A": 0.09}, "definitions": {"electron_barrier_eV": "The substrate's conduction edge less the Fermi level.", "hole_barrier_eV": "The Fermi level less the substrate's valence edge.", "work_of_separation_J_per_m2": "The energy to part the interface into two relaxed slabs, with the film still strained.", "shortest_distance_across_A": "The shortest distance between an atom of the substrate and one of the film.", "interface_dipole_eV": "How far joining raises the film's levels against the substrate's, from where a common vacuum level puts them.", "standard_errors": "Rough allowances for tied endings, a field in a slab, charge in r²SCAN's bands or a semimetal's gap on the k-mesh. They aren't statistical, and leave out the method's own error."}, "search": ["the learned potential PET-MAD, with D3's dispersion, relaxed 32 placings of 2 pairs of endings, and has a work of separation of 0.29 J/m² for this one", "Ga₂AsP ends, before relaxing and in one cell of its face, in GaP, GaAs at 2.0 Å", "TiTe₂ ends, before relaxing and in one cell of its face, in Te, Ti at 1.7 Å", "Ga₂AsP's indices are on its ordered cell's axes, and its (100) is the (110) face of its parent zincblende"], "other_endings": ["in the same DFT with Ga₂AsP ending in GaAs, GaP at 2.0 Å, which ranks 0.01 J/m² behind: electron barrier 1.31 eV, hole barrier 0.45 eV, dipole +0.17 eV and work of separation 0.24 J/m² (its joined cell's furthest atom, of Ga, moved 0.61 Å)", "another pair of endings ties with the first, in this ranking or in the potential's alone, so its values could have come first"], "bonding": "shortest distance across 3.25 Å (Te–Ga, the film's atom first); contacts within 1.17 times their covalent radii and 0.7 Å of both atoms' shortest: none", "structure": {"cell_A": [[3.912, 5.561, 0.0], [-15.649, 11.122, 0.0], [0.0, 0.0, 48.0]], "symbols": "Ga As Ga P Ga As Ga P Ga As Ga P Ga As Ga P Ga As Ga P Ga As Ga P Ga As Ga P Ga As Ga P Ga As Ga P Ga As Ga P Ga As Ga P Ga As Ga P Ga As Ga P Ga As Ga P Ga As Ga P Ga As Ga P Ga As Ga P Ga As Ga P Ga As Ga P Ga As Ga P Ga As Ga P Ga As Ga P Ga As Ga P Ga As Ga P Ga As Ga P Ga As Ga P Ga As Ga P Ga As Ga P Ga As Ga P Ga As Ga P Ga As Ga P Ga As Ga P Ga As Ga P Ga As Ga P Ga As Ga P Ga As Ga P Te Ti Te Te Ti Te Te Ti Te Te Ti Te Te Ti Te Te Ti Te Te Ti Te Te Ti Te Te Ti Te Te Ti Te Te Ti Te Te Ti Te Te Ti Te Te Ti Te Te Ti Te Te Ti Te Te Ti Te Te Ti Te Te Ti Te Te Ti Te", "substrate_atoms": 144, "positions_from_the_learned_potential_A": [[-13.69, 10.11, 7.44], [-11.74, 11.29, 6.71], [-11.73, 12.56, 8.83], [-9.78, 13.91, 8.98], [-9.78, 15.27, 10.93], [-11.73, 11.16, 10.87], [-11.74, 12.56, 12.86], [-9.78, 13.9, 12.86], [-9.78, 15.24, 14.81], [-11.74, 11.12, 14.81], [-11.74, 12.56, 16.77], [-9.78, 13.9, 16.77], [-9.78, 15.24, 18.72], [-11.74, 11.12, 18.72], [-11.74, 12.56, 20.68], [-9.78, 13.9, 20.68], [-9.78, 15.24, 22.64], [-11.74, 11.12, 22.64], [-11.73, 12.55, 24.63], [-9.78, 13.92, 24.58], [-9.76, 15.24, 26.57], [-11.74, 11.15, 26.63], [-11.7, 12.82, 28.43], [-9.75, 14.1, 28.62], [-5.87, 10.11, 7.44], [-7.82, 5.73, 6.71], [-7.82, 7.0, 8.83], [-5.86, 8.34, 8.98], [-5.86, 9.71, 10.93], [-7.82, 5.6, 10.87], [-7.82, 7.0, 12.86], [-5.87, 8.34, 12.86], [-5.87, 9.68, 14.81], [-3.91, 11.12, 14.81], [-7.82, 7.0, 16.77], [-5.87, 8.34, 16.77], [-5.87, 9.68, 18.72], [-3.91, 11.12, 18.72], [-7.82, 7.0, 20.68], [-5.87, 8.34, 20.68], [-5.87, 9.68, 22.64], [-3.91, 11.12, 22.64], [-7.84, 6.99, 24.61], [-5.88, 8.34, 24.57], [-5.9, 9.66, 26.56], [-3.94, 11.1, 26.59], [-7.87, 7.26, 28.31], [-5.9, 8.49, 28.61], [-9.78, 10.11, 7.44], [-7.82, 11.29, 6.71], [-7.82, 12.56, 8.83], [-9.78, 8.34, 8.98], [-9.78, 9.71, 10.93], [-7.82, 11.16, 10.87], [-7.82, 12.56, 12.86], [-9.78, 8.34, 12.86], [-9.78, 9.68, 14.81], [-7.82, 11.12, 14.81], [-7.82, 12.56, 16.77], [-9.78, 8.34, 16.77], [-9.78, 9.68, 18.72], [-7.82, 11.12, 18.72], [-7.82, 12.56, 20.68], [-9.78, 8.34, 20.68], [-9.78, 9.68, 22.64], [-7.82, 11.12, 22.64], [-7.83, 12.56, 24.59], [-9.79, 8.35, 24.58], [-9.81, 9.68, 26.56], [-7.85, 11.1, 26.55], [-7.84, 12.9, 28.13], [-9.81, 8.5, 28.6], [-5.87, 4.55, 7.44], [-3.91, 5.73, 6.71], [-3.91, 7.0, 8.83], [-1.95, 8.34, 8.98], [-1.95, 9.71, 10.93], [-3.91, 5.6, 10.87], [-3.91, 7.0, 12.86], [-1.96, 8.34, 12.86], [-1.96, 9.68, 14.81], [-3.91, 5.56, 14.81], [-3.91, 7.0, 16.77], [-1.96, 8.34, 16.77], [-1.96, 9.68, 18.72], [-3.91, 5.56, 18.72], [-3.91, 7.0, 20.68], [-1.96, 8.34, 20.68], [-1.96, 9.68, 22.64], [-3.91, 5.56, 22.64], [-3.92, 6.99, 24.59], [-1.96, 8.34, 24.58], [-1.98, 9.66, 26.57], [-3.93, 5.52, 26.55], [-3.95, 7.32, 28.14], [-1.98, 8.45, 28.6], [1.96, 4.55, 7.44], [0.0, 0.17, 6.71], [0.01, 1.43, 8.83], [-13.69, 13.91, 8.98], [1.96, 4.15, 10.93], [0.0, 0.04, 10.87], [0.0, 1.44, 12.86], [1.96, 2.78, 12.86], [1.96, 4.12, 14.81], [0.0, 0.0, 14.81], [0.0, 1.44, 16.77], [1.96, 2.78, 16.77], [1.96, 4.12, 18.72], [0.0, 0.0, 18.72], [0.0, 1.44, 20.68], [1.96, 2.78, 20.68], [1.96, 4.12, 22.64], [0.0, 0.0, 22.64], [-0.0, 1.43, 24.59], [-13.69, 13.89, 24.57], [1.96, 4.08, 26.56], [-11.74, 16.65, 26.56], [-0.01, 1.74, 28.18], [1.94, 2.92, 28.6], [-1.96, 4.55, 7.44], [0.0, 5.73, 6.71], [0.01, 7.0, 8.83], [-1.95, 2.78, 8.98], [-1.95, 4.15, 10.93], [0.0, 5.6, 10.87], [0.0, 7.0, 12.86], [-1.96, 2.78, 12.86], [-1.96, 4.12, 14.81], [0.0, 5.56, 14.81], [0.0, 7.0, 16.77], [-1.96, 2.78, 16.77], [-1.96, 4.12, 18.72], [0.0, 5.56, 18.72], [0.0, 7.0, 20.68], [-1.96, 2.78, 20.68], [-1.96, 4.12, 22.64], [0.0, 5.56, 22.64], [-0.0, 7.0, 24.59], [-1.96, 2.78, 24.58], [-1.95, 4.11, 26.56], [0.01, 5.54, 26.55], [-0.0, 7.33, 28.15], [-1.96, 2.94, 28.62], [-0.97, 3.74, 41.29], [-0.06, 1.68, 39.63], [1.24, 3.54, 37.97], [-0.99, 3.66, 35.02], [-0.11, 1.61, 33.3], [1.09, 3.53, 31.7], [-4.1, 5.96, 41.29], [-3.19, 3.9, 39.63], [-1.89, 5.76, 37.97], [-4.14, 5.96, 35.02], [-3.2, 3.91, 33.39], [-1.94, 5.74, 31.68], [-0.58, 7.63, 41.29], [0.33, 5.57, 39.63], [-2.28, 1.87, 37.97], [-0.6, 7.6, 35.05], [0.25, 5.54, 33.4], [-2.39, 1.83, 31.76], [-7.23, 8.18, 41.29], [-6.32, 6.13, 39.63], [-5.02, 7.99, 37.97], [-7.28, 8.23, 34.86], [-6.32, 6.12, 33.32], [-4.96, 7.93, 31.7], [-3.71, 9.85, 41.29], [-2.8, 7.79, 39.63], [-5.41, 4.1, 37.97], [-3.78, 9.88, 34.93], [-2.78, 7.78, 33.39], [-5.4, 4.07, 31.75], [-10.36, 10.41, 41.29], [-9.45, 8.35, 39.63], [-8.15, 10.21, 37.97], [-10.41, 10.4, 34.75], [-9.42, 8.37, 33.14], [-8.12, 10.18, 31.44], [-6.84, 12.08, 41.29], [-5.93, 10.02, 39.63], [-8.54, 6.32, 37.97], [-6.87, 12.09, 34.79], [-5.93, 10.04, 33.17], [-8.47, 6.29, 31.47], [-13.49, 12.63, 41.29], [-12.58, 10.58, 39.63], [-11.28, 12.44, 37.97], [-13.48, 12.56, 34.84], [-12.7, 10.5, 33.12], [-11.39, 12.37, 31.42], [-9.97, 14.3, 41.29], [-9.06, 12.24, 39.63], [-11.67, 8.54, 37.97], [-10.01, 14.22, 34.78], [-9.07, 12.18, 33.09], [-11.69, 8.51, 31.54], [2.55, 5.4, 41.29], [-12.19, 14.47, 39.63], [-14.8, 10.77, 37.97], [2.55, 5.31, 34.94], [-12.26, 14.46, 33.15], [-14.94, 10.77, 31.47]], "relaxed_positions_A": [[-13.69, 10.11, 7.44], [-11.74, 11.29, 6.71], [-11.73, 12.56, 8.83], [-9.78, 13.91, 8.98], [-9.78, 15.27, 10.93], [-11.73, 11.16, 10.87], [-11.74, 12.56, 12.86], [-9.78, 13.9, 12.86], [-9.78, 15.24, 14.81], [-11.74, 11.12, 14.81], [-11.74, 12.56, 16.77], [-9.78, 13.9, 16.77], [-9.78, 15.24, 18.72], [-11.74, 11.12, 18.72], [-11.74, 12.56, 20.68], [-9.78, 13.9, 20.68], [-9.78, 15.24, 22.64], [-11.74, 11.12, 22.64], [-11.73, 12.56, 24.61], [-9.78, 13.92, 24.59], [-9.76, 15.24, 26.57], [-11.73, 11.13, 26.6], [-11.7, 12.86, 28.31], [-9.75, 14.09, 28.63], [-5.87, 10.11, 7.44], [-7.82, 5.73, 6.71], [-7.82, 7.0, 8.83], [-5.86, 8.34, 8.98], [-5.86, 9.71, 10.93], [-7.82, 5.6, 10.87], [-7.82, 7.0, 12.86], [-5.87, 8.34, 12.86], [-5.87, 9.68, 14.81], [-3.91, 11.12, 14.81], [-7.82, 7.0, 16.77], [-5.87, 8.34, 16.77], [-5.87, 9.68, 18.72], [-3.91, 11.12, 18.72], [-7.82, 7.0, 20.68], [-5.87, 8.34, 20.68], [-5.87, 9.68, 22.64], [-3.91, 11.12, 22.64], [-7.83, 6.99, 24.6], [-5.88, 8.34, 24.58], [-5.9, 9.66, 26.55], [-3.93, 11.1, 26.57], [-7.86, 7.32, 28.19], [-5.9, 8.5, 28.61], [-9.78, 10.11, 7.44], [-7.82, 11.29, 6.71], [-7.82, 12.56, 8.83], [-9.78, 8.34, 8.98], [-9.78, 9.71, 10.93], [-7.82, 11.16, 10.87], [-7.82, 12.56, 12.86], [-9.78, 8.34, 12.86], [-9.78, 9.68, 14.81], [-7.82, 11.12, 14.81], [-7.82, 12.56, 16.77], [-9.78, 8.34, 16.77], [-9.78, 9.68, 18.72], [-7.82, 11.12, 18.72], [-7.82, 12.56, 20.68], [-9.78, 8.34, 20.68], [-9.78, 9.68, 22.64], [-7.82, 11.12, 22.64], [-7.83, 12.57, 24.58], [-9.78, 8.35, 24.58], [-9.8, 9.67, 26.56], [-7.84, 11.1, 26.55], [-7.83, 12.91, 28.12], [-9.8, 8.52, 28.61], [-5.87, 4.55, 7.44], [-3.91, 5.73, 6.71], [-3.91, 7.0, 8.83], [-1.95, 8.34, 8.98], [-1.95, 9.71, 10.93], [-3.91, 5.6, 10.87], [-3.91, 7.0, 12.86], [-1.96, 8.34, 12.86], [-1.96, 9.68, 14.81], [-3.91, 5.56, 14.81], [-3.91, 7.0, 16.77], [-1.96, 8.34, 16.77], [-1.96, 9.68, 18.72], [-3.91, 5.56, 18.72], [-3.91, 7.0, 20.68], [-1.96, 8.34, 20.68], [-1.96, 9.68, 22.64], [-3.91, 5.56, 22.64], [-3.92, 7.0, 24.59], [-1.96, 8.34, 24.59], [-1.98, 9.66, 26.57], [-3.92, 5.52, 26.55], [-3.95, 7.33, 28.12], [-1.98, 8.46, 28.61], [1.96, 4.55, 7.44], [0.0, 0.17, 6.71], [0.01, 1.43, 8.83], [-13.69, 13.91, 8.98], [1.96, 4.15, 10.93], [0.0, 0.04, 10.87], [0.0, 1.44, 12.86], [1.96, 2.78, 12.86], [1.96, 4.12, 14.81], [0.0, 0.0, 14.81], [0.0, 1.44, 16.77], [1.96, 2.78, 16.77], [1.96, 4.12, 18.72], [0.0, 0.0, 18.72], [0.0, 1.44, 20.68], [1.96, 2.78, 20.68], [1.96, 4.12, 22.64], [0.0, 0.0, 22.64], [0.0, 1.44, 24.59], [-13.69, 13.9, 24.58], [1.97, 4.09, 26.56], [-11.73, 16.66, 26.55], [-0.0, 1.77, 28.14], [1.96, 2.92, 28.6], [-1.96, 4.55, 7.44], [0.0, 5.73, 6.71], [0.01, 7.0, 8.83], [-1.95, 2.78, 8.98], [-1.95, 4.15, 10.93], [0.0, 5.6, 10.87], [0.0, 7.0, 12.86], [-1.96, 2.78, 12.86], [-1.96, 4.12, 14.81], [0.0, 5.56, 14.81], [0.0, 7.0, 16.77], [-1.96, 2.78, 16.77], [-1.96, 4.12, 18.72], [0.0, 5.56, 18.72], [0.0, 7.0, 20.68], [-1.96, 2.78, 20.68], [-1.96, 4.12, 22.64], [0.0, 5.56, 22.64], [0.0, 7.01, 24.58], [-1.95, 2.79, 24.58], [-1.94, 4.11, 26.56], [0.02, 5.54, 26.55], [0.01, 7.35, 28.13], [-1.95, 2.96, 28.62], [-0.96, 3.73, 41.49], [-0.06, 1.67, 39.83], [1.24, 3.54, 38.17], [-0.99, 3.66, 35.06], [-0.11, 1.64, 33.33], [1.1, 3.53, 31.73], [-4.09, 5.96, 41.49], [-3.19, 3.9, 39.83], [-1.89, 5.76, 38.17], [-4.13, 5.96, 35.08], [-3.21, 3.9, 33.44], [-1.94, 5.73, 31.74], [-0.57, 7.63, 41.49], [0.33, 5.57, 39.83], [-2.28, 1.87, 38.17], [-0.59, 7.59, 35.1], [0.27, 5.54, 33.44], [-2.39, 1.83, 31.79], [-7.22, 8.18, 41.49], [-6.32, 6.12, 39.83], [-5.02, 7.99, 38.17], [-7.28, 8.21, 34.93], [-6.31, 6.13, 33.36], [-4.96, 7.93, 31.75], [-3.7, 9.85, 41.49], [-2.8, 7.79, 39.83], [-5.41, 4.09, 38.17], [-3.76, 9.88, 35.0], [-2.79, 7.8, 33.45], [-5.4, 4.07, 31.79], [-10.35, 10.41, 41.49], [-9.45, 8.35, 39.83], [-8.15, 10.21, 38.17], [-10.4, 10.39, 34.83], [-9.45, 8.35, 33.22], [-8.12, 10.17, 31.54], [-6.83, 12.07, 41.49], [-5.93, 10.02, 39.83], [-8.54, 6.32, 38.17], [-6.87, 12.08, 34.86], [-5.93, 10.03, 33.28], [-8.49, 6.27, 31.58], [-13.48, 12.63, 41.49], [-12.58, 10.57, 39.83], [-11.28, 12.43, 38.17], [-13.49, 12.56, 34.9], [-12.67, 10.51, 33.2], [-11.38, 12.37, 31.5], [-9.96, 14.3, 41.49], [-9.06, 12.24, 39.83], [-11.67, 8.54, 38.17], [-10.02, 14.23, 34.84], [-9.09, 12.2, 33.17], [-11.7, 8.5, 31.6], [2.56, 5.4, 41.49], [-12.19, 14.46, 39.83], [-14.8, 10.77, 38.17], [2.56, 5.32, 34.98], [-12.27, 14.44, 33.23], [-14.91, 10.75, 31.56]], "largest_force_eV_per_A": 0.026}, "notes_on_the_results": {"known_limit": "Under Ga₂AsP(100), the ordered cell's planes have unlike shares of its two mixed elements, where a random alloy's are alike. So the bare levels and the values there belong to that ordering and ending, and needn't be the alloy's. Against measurements of liquid metals on crystals with a gap, this method's works of separation did worse than predicting no change. They are those of ideal, clean faces, and can be many times the measured ones, above all on diamond, SiC and nitrides."}, "run_times": ["structure search with the learned potential PET-MAD and D3 (204 atoms): 414 s on 16 vCPUs (AMD EPYC).", "r²SCAN+rVV10 potentials and edges of a bulk crystal in our DFT code (4 atoms): 7 s on 16 vCPUs (Intel Xeon).", "HSE06 band edges of a bulk crystal in our DFT code (4 atoms): 6 s on 16 vCPUs (AMD EPYC).", "r²SCAN+rVV10 relaxation of a slab in our DFT code, 2 runs (204 atoms): 554 to 613 s each on 60 vCPUs (AMD EPYC).", "r²SCAN+rVV10 single point of a slab in our DFT code, 2 runs (204 atoms): 532 to 706 s each on 60 vCPUs (AMD EPYC, Intel Xeon).", "r²SCAN+rVV10 relaxation of a slab in our DFT code, 3 runs (60 to 144 atoms): 155 to 434 s each on 16 vCPUs (AMD EPYC).", "r²SCAN+rVV10 single point of a slab in our DFT code, 3 runs (60 to 144 atoms): 52 to 346 s each on 16 vCPUs (AMD EPYC, Intel Xeon)."]}